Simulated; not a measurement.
{"material": "I-4 Cu₂ZnGeTe₄(100) on Fm-3m SrF₂(110)", "family": "junctions of semiconductors and insulators", "design": {"substrate": "SrF2", "film": "Cu2ZnGeTe4", "fit": 1}, "method": "One abrupt interface between two stoichiometric slabs in vacuum, at 0 K, with the film strained to the substrate. Indices are on the axes of each space group's standard setting. Each crystal was relaxed beforehand in r²SCAN+rVV10 in VASP. The learned potential PET-MAD ranked its faces and endings, and with D3 chose the arrangement, and but for magnetic metals and some other magnets set the film's thinning and inner displacements and each slab's far face, which DFT holds as they are. r²SCAN+rVV10 in our DFT code (PAW, 480 eV, dipole correction) relaxed up to 6 Å on each side of the interface, and the same atoms of each slab alone, for up to three pairs of endings. The values are those of the pair with the highest work of separation less the cost of its two cuts, which is the potential's less what the bare slabs gain in DFT. Band edges are those of the unstrained bulk crystals in HSE06, plus any spin–orbit shift from r²SCAN in VASP, lined up by the atoms' potentials in each slab's middle, and followed to the interface along any field there.", "check_against_measurements": {"summary": "The valence offsets were compared with published measurements on 103 pairs, whatever face was measured, and the conduction offsets on 40, many of them derived from measured gaps. They were 0.91 and 0.93 eV off (root mean square). Half of the valence offsets were within 0.38 eV, but 19 missed by over 1 eV, and the worst by 3.9 eV. Sorted afterwards, those with a face that is said to be made neutral by a partly filled plane, or with a warning of a field, did no better than predicting no change, and those with a gap of over 6 eV were about 1.2 eV off. The work and the dipole are unchecked. About a fifth of the library was added after this comparison: most of its magnets, ordered alloys and semimetals, every crystal of over 24 atoms, and those with Pr, Nd or a noble gas.", "properties": {"valence offset": {"bar": "missed, with a mean error in a change of 0.92 eV, against a bar of 0.35 and 1.76 for predicting no change", "least_change_taken_as_resolved": "0.95 eV"}, "conduction offset": {"bar": "missed, with a mean error in a change of 0.70 eV, against a bar of 0.35 and 1.42 for predicting no change", "least_change_taken_as_resolved": "0.95 eV"}}}, "warnings": ["Spin–orbit coupling may close or invert Cu₂ZnGeTe₄'s gap, which these edges don't allow for, so they may be out by a few tenths of an eV.", "Nothing tests how far the two crystals would react in time, or whether this interface could be grown. Other faces, endings or oxygen contents can give very different values."], "caution": "Some of these results are doubtful; see the notes after them.", "substrate": {"formula": "SrF2", "space_group": "Fm-3m", "lattice_lengths_A": [5.774, 5.774, 5.774], "face": "(110)", "cells_in_the_ending": 1, "outer_planes_before_relaxing": "SrF₂, SrF₂ at 2.0 Å", "on_the_relaxed_bare_face": "each element's outermost atom lies at a depth of 0.0 Å for F and 0.1 Å for Sr", "hse06_gap_eV": 9.07, "r2scan_rvv10_gap_without_spin_orbit_coupling_eV": 7.5, "spin_orbit_coupling_included": true, "bare_ionisation_energy_eV": 8.57, "bare_electron_affinity_eV": -0.5}, "film": {"formula": "Cu2ZnGeTe4", "space_group": "I-4", "lattice_lengths_A": [5.994, 5.994, 11.93], "face": "(100)", "cells_in_the_ending": 1, "outer_planes_before_relaxing": "Te₂, Cu₂ZnGe at 1.6 Å, Te₄ at 3.1 Å (the cut goes through a plane of Te₄, and leaves it partly filled, with Te₂)", "on_the_relaxed_bare_face": "each element's outermost atom lies at a depth of 0.0 Å for Te, 1.4 Å for Ge, 1.6 Å for Zn and 1.9 Å for Cu", "note": "The lattice lengths are the unstrained crystal's, and the bare levels the strained film's.", "hse06_gap_eV": 0.39, "r2scan_rvv10_gap_without_spin_orbit_coupling_eV": 0.04, "spin_orbit_coupling_included": true, "bare_ionisation_energy_eV": 4.75, "bare_electron_affinity_eV": 4.36}, "fit": "1 cell of Cu₂ZnGeTe₄(100) on 3 of SrF₂(110), with [010] along [001], in 70.7 Å² and 145 atoms; the film is strained by +2.7% and −3.7% in the plane and +0.8% along its normal", "values": {"valence_offset_eV": 4.03, "conduction_offset_eV": -4.65, "work_of_separation_J_per_m2": 0.14, "shortest_distance_across_A": 3.31, "interface_dipole_eV": 0.2, "alignment": "straddling (type I), with the lower conduction edge in Cu₂ZnGeTe₄ and the higher valence edge in Cu₂ZnGeTe₄"}, "standard_errors": {}, "definitions": {"valence_offset_eV": "The film's valence edge less the substrate's.", "conduction_offset_eV": "The film's conduction edge less the substrate's.", "work_of_separation_J_per_m2": "The energy to part the interface into two relaxed slabs, with the film still strained.", "shortest_distance_across_A": "The shortest distance between an atom of the substrate and one of the film.", "interface_dipole_eV": "How far joining raises the film's levels against the substrate's, from where a common vacuum level puts them."}, "search": ["the learned potential PET-MAD, with D3's dispersion, relaxed 32 placings of 2 pairs of endings, and has a work of separation of 0.17 J/m² for this one", "SrF₂ ends, before relaxing and in one cell of its face, in SrF₂, SrF₂ at 2.0 Å", "Cu₂ZnGeTe₄ ends, before relaxing and in one cell of its face, in Te₂, Cu₂ZnGe at 1.6 Å, Te₄ at 3.1 Å (the cut goes through a plane of Te₄, and leaves it partly filled, with Te₂)"], "other_endings": ["in the same DFT with Cu₂ZnGeTe₄ ending in another arrangement of the same planes, which ranks 0.03 J/m² behind: valence offset +3.69 eV, conduction offset −4.99 eV, dipole +0.28 eV and work of separation 0.15 J/m², with a bare ionisation energy of 5.16 eV for Cu₂ZnGeTe₄ and Te–F nearest across (its joined cell's furthest atom, of Cu, moved 0.88 Å)"], "bonding": "shortest distance across 3.31 Å (Te–F, the film's atom first); contacts within 1.17 times their covalent radii and 0.7 Å of both atoms' shortest: Te–Sr 1.4 per nm² at 3.54 Å", "structure": {"cell_A": [[0.0, 5.774, 0.0], [-12.248, 0.0, 0.0], [0.0, 0.0, 57.6]], "symbols": "Sr F F Sr F F Sr F F Sr F F Sr F F Sr F F Sr F F Sr F F Sr F F Sr F F Sr F F Sr F F Sr F F Sr F F Sr F F Sr F F Sr F F Sr F F Sr F F Sr F F Sr F F Sr F F Sr F F Sr F F Sr F F Sr F F Sr F F Te Te Cu Cu Zn Ge Te Te Te Te Cu Cu Zn Ge Te Te Te Te Cu Cu Zn Ge Te Te Te Te Cu Cu Zn Ge Te Te Te Te Cu Cu Zn Ge Te Te Te Te Cu Cu Zn Ge Te Te Te Te Cu Cu Zn Ge Te Te Te Te Cu Cu Zn Ge Te Te", "substrate_atoms": 81, "positions_from_the_learned_potential_A": [[-8.17, 5.77, 7.11], [-6.12, 1.35, 6.98], [-6.12, 4.42, 6.97], [-6.13, 2.89, 8.93], [-8.16, 4.33, 9.02], [-8.16, 1.45, 9.02], [-8.17, 0.0, 11.06], [-6.12, 1.45, 11.02], [-6.12, 4.33, 11.02], [-6.12, 2.89, 13.08], [-8.17, 4.33, 13.08], [-8.17, 1.44, 13.08], [-8.17, 0.0, 15.12], [-6.12, 1.44, 15.12], [-6.12, 4.33, 15.12], [-6.12, 2.89, 17.16], [-8.17, 4.33, 17.16], [-8.17, 1.44, 17.16], [-8.17, 5.77, 19.18], [-6.13, 1.44, 19.2], [-6.12, 4.33, 19.2], [-6.12, 2.88, 21.29], [-8.18, 4.32, 21.21], [-8.17, 1.44, 21.22], [-8.17, 5.76, 23.14], [-6.13, 1.37, 23.24], [-6.12, 4.41, 23.17], [-4.08, 5.77, 7.11], [-2.04, 1.35, 6.98], [-2.04, 4.42, 6.97], [-2.04, 2.89, 8.93], [-4.08, 4.33, 9.02], [-4.08, 1.45, 9.02], [-4.08, 0.0, 11.06], [-2.04, 1.45, 11.02], [-2.04, 4.33, 11.02], [-2.04, 2.89, 13.08], [-4.08, 4.33, 13.08], [-4.08, 1.44, 13.08], [-4.08, 0.0, 15.12], [-2.04, 1.44, 15.12], [-2.04, 4.33, 15.12], [-2.04, 2.89, 17.16], [-4.08, 4.33, 17.16], [-4.08, 1.44, 17.16], [-4.08, 5.77, 19.18], [-2.03, 1.45, 19.21], [-2.03, 4.33, 19.21], [-2.04, 2.89, 21.32], [-4.07, 4.33, 21.21], [-4.08, 1.45, 21.21], [-4.08, 0.01, 23.14], [-2.04, 1.36, 23.27], [-2.03, 4.41, 23.28], [-0.0, 5.77, 7.11], [-10.21, 1.35, 6.98], [-10.21, 4.42, 6.97], [-10.21, 2.89, 8.93], [-12.25, 4.33, 9.02], [-12.25, 1.45, 9.02], [-0.0, 0.0, 11.06], [-10.21, 1.45, 11.02], [-10.21, 4.33, 11.02], [-10.21, 2.89, 13.08], [0.0, 4.33, 13.08], [0.0, 1.44, 13.08], [0.0, 0.0, 15.12], [-10.21, 1.44, 15.12], [-10.21, 4.33, 15.12], [-10.21, 2.89, 17.16], [0.0, 4.33, 17.16], [0.0, 1.44, 17.16], [-0.0, 0.0, 19.19], [-10.21, 1.45, 19.21], [-10.21, 4.32, 19.21], [-10.21, 2.88, 21.32], [-12.25, 4.33, 21.23], [-12.24, 1.45, 21.23], [-0.0, 5.77, 23.15], [-10.2, 1.36, 23.29], [-10.21, 4.41, 23.28], [-11.42, 0.43, 50.41], [-1.19, 2.39, 50.63], [-6.43, 4.39, 48.13], [-2.69, 1.86, 48.73], [-0.24, 4.21, 48.91], [-9.42, 1.95, 49.19], [-4.76, 2.74, 47.54], [-8.22, 0.11, 47.53], [-1.79, 5.69, 47.4], [-11.0, 2.88, 47.26], [-0.33, 1.39, 45.92], [-9.46, 4.34, 45.87], [-6.49, 1.34, 45.96], [-3.38, 4.29, 45.88], [-11.03, 5.74, 44.46], [-1.83, 2.79, 44.4], [-7.95, 2.94, 44.39], [-4.92, 5.75, 44.33], [-6.43, 4.3, 42.88], [-3.37, 1.41, 42.89], [-0.32, 4.3, 42.89], [-9.5, 1.42, 42.89], [-4.91, 2.85, 41.44], [-7.96, 5.67, 41.38], [-1.82, 0.05, 41.37], [-11.04, 2.86, 41.31], [-0.3, 1.41, 39.86], [-9.49, 4.3, 39.87], [-6.44, 1.42, 39.87], [-3.37, 4.31, 39.87], [-11.03, 5.74, 38.42], [-1.83, 2.79, 38.36], [-7.95, 2.94, 38.35], [-4.92, 5.75, 38.29], [-6.43, 4.3, 36.84], [-3.37, 1.41, 36.85], [-0.32, 4.3, 36.85], [-9.5, 1.42, 36.85], [-4.91, 2.85, 35.4], [-7.96, 5.67, 35.34], [-1.82, 0.05, 35.33], [-11.04, 2.86, 35.27], [-0.3, 1.41, 33.82], [-9.49, 4.3, 33.83], [-6.44, 1.42, 33.83], [-3.37, 4.31, 33.83], [-11.03, 5.74, 32.38], [-1.83, 2.79, 32.32], [-7.95, 2.94, 32.31], [-4.92, 5.75, 32.25], [-6.46, 4.34, 30.78], [-3.34, 1.37, 30.85], [-0.36, 4.37, 30.76], [-9.5, 1.43, 30.84], [-4.86, 2.84, 29.46], [-7.93, 0.04, 29.3], [-2.08, 5.61, 29.19], [-10.88, 2.97, 29.17], [-0.31, 1.34, 28.55], [-8.82, 3.87, 27.98], [-6.38, 1.55, 27.82], [-3.26, 3.74, 27.54], [-7.31, 3.36, 26.08], [-5.27, 5.3, 26.42]], "relaxed_positions_A": [[-8.17, 5.77, 7.11], [-6.12, 1.35, 6.98], [-6.12, 4.42, 6.97], [-6.13, 2.89, 8.93], [-8.16, 4.33, 9.02], [-8.16, 1.45, 9.02], [-8.17, 0.0, 11.06], [-6.12, 1.45, 11.02], [-6.12, 4.33, 11.02], [-6.12, 2.89, 13.08], [-8.17, 4.33, 13.08], [-8.17, 1.44, 13.08], [-8.17, 0.0, 15.12], [-6.12, 1.44, 15.12], [-6.12, 4.33, 15.12], [-6.12, 2.89, 17.16], [-8.17, 4.33, 17.16], [-8.17, 1.44, 17.16], [-8.17, 5.77, 19.17], [-6.13, 1.44, 19.2], [-6.13, 4.33, 19.2], [-6.13, 2.88, 21.28], [-8.18, 4.32, 21.21], [-8.17, 1.44, 21.21], [-8.17, 5.77, 23.12], [-6.14, 1.38, 23.26], [-6.12, 4.42, 23.19], [-4.08, 5.77, 7.11], [-2.04, 1.35, 6.98], [-2.04, 4.42, 6.97], [-2.04, 2.89, 8.93], [-4.08, 4.33, 9.02], [-4.08, 1.45, 9.02], [-4.08, 0.0, 11.06], [-2.04, 1.45, 11.02], [-2.04, 4.33, 11.02], [-2.04, 2.89, 13.08], [-4.08, 4.33, 13.08], [-4.08, 1.44, 13.08], [-4.08, 0.0, 15.12], [-2.04, 1.44, 15.12], [-2.04, 4.33, 15.12], [-2.04, 2.89, 17.16], [-4.08, 4.33, 17.16], [-4.08, 1.44, 17.16], [-4.08, 5.77, 19.17], [-2.04, 1.45, 19.21], [-2.04, 4.33, 19.21], [-2.04, 2.89, 21.31], [-4.07, 4.32, 21.2], [-4.08, 1.46, 21.2], [-4.08, 0.01, 23.11], [-2.04, 1.37, 23.27], [-2.04, 4.41, 23.27], [-0.0, 5.77, 7.11], [-10.21, 1.35, 6.98], [-10.21, 4.42, 6.97], [-10.21, 2.89, 8.93], [-12.25, 4.33, 9.02], [-12.25, 1.45, 9.02], [-0.0, 0.0, 11.06], [-10.21, 1.45, 11.02], [-10.21, 4.33, 11.02], [-10.21, 2.89, 13.08], [0.0, 4.33, 13.08], [0.0, 1.44, 13.08], [0.0, 0.0, 15.12], [-10.21, 1.44, 15.12], [-10.21, 4.33, 15.12], [-10.21, 2.89, 17.16], [0.0, 4.33, 17.16], [0.0, 1.44, 17.16], [0.0, 0.0, 19.18], [-10.21, 1.45, 19.21], [-10.21, 4.33, 19.21], [-10.21, 2.89, 21.31], [-12.25, 4.33, 21.23], [-12.24, 1.44, 21.23], [0.0, 5.78, 23.14], [-10.2, 1.37, 23.29], [-10.21, 4.41, 23.27], [-11.43, 0.42, 50.4], [-1.19, 2.38, 50.62], [-6.43, 4.38, 48.13], [-2.69, 1.85, 48.72], [-0.24, 4.2, 48.9], [-9.43, 1.94, 49.18], [-4.76, 2.74, 47.54], [-8.22, 0.1, 47.52], [-1.8, 5.69, 47.39], [-11.0, 2.88, 47.26], [-0.33, 1.38, 45.91], [-9.46, 4.34, 45.87], [-6.49, 1.34, 45.96], [-3.38, 4.29, 45.87], [-11.03, 5.73, 44.45], [-1.83, 2.78, 44.4], [-7.95, 2.93, 44.38], [-4.92, 5.74, 44.33], [-6.43, 4.3, 42.87], [-3.37, 1.41, 42.88], [-0.32, 4.3, 42.88], [-9.5, 1.41, 42.88], [-4.91, 2.85, 41.43], [-7.96, 5.67, 41.38], [-1.83, 0.05, 41.36], [-11.05, 2.85, 41.31], [-0.3, 1.41, 39.85], [-9.49, 4.29, 39.86], [-6.44, 1.41, 39.86], [-3.37, 4.3, 39.86], [-11.03, 5.73, 38.41], [-1.83, 2.78, 38.36], [-7.95, 2.93, 38.34], [-4.92, 5.74, 38.29], [-6.43, 4.3, 36.83], [-3.37, 1.41, 36.84], [-0.32, 4.3, 36.84], [-9.5, 1.41, 36.84], [-4.91, 2.85, 35.39], [-7.96, 5.67, 35.34], [-1.83, 0.05, 35.32], [-11.05, 2.85, 35.27], [-0.3, 1.41, 33.81], [-9.49, 4.29, 33.82], [-6.44, 1.41, 33.82], [-3.37, 4.3, 33.82], [-11.03, 5.73, 32.37], [-1.83, 2.78, 32.32], [-7.95, 2.93, 32.3], [-4.92, 5.74, 32.25], [-6.44, 4.32, 30.78], [-3.35, 1.37, 30.85], [-0.37, 4.37, 30.74], [-9.49, 1.42, 30.84], [-4.88, 2.82, 29.45], [-7.92, 0.02, 29.31], [-2.08, 5.63, 29.2], [-10.88, 2.97, 29.16], [-0.28, 1.32, 28.56], [-8.82, 3.88, 27.97], [-6.39, 1.54, 27.8], [-3.27, 3.75, 27.54], [-7.33, 3.35, 26.09], [-5.28, 5.3, 26.4]], "largest_force_eV_per_A": 0.053}, "notes_on_the_results": {"known_limit": "Our DFT code often warns that a k-mesh, which is shifted off Γ, lacks the crystal's symmetry. For 107 bulk crystals with that warning, the HSE06 gaps were within 0.1 eV of VASP's. Its effect on the slabs is untested. ", "warnings": ["Cu₂ZnGeTe₄'s bare levels, and so the dipole, are those of its partly filled plane, and may be far from a real surface's. So may the line-up, where the crystals hardly bond."]}, "run_times": ["structure search with the learned potential PET-MAD and D3 (145 atoms): 367 s on 16 vCPUs (AMD EPYC).", "r²SCAN+rVV10 potentials and edges of a bulk crystal in our DFT code, 2 runs (3 to 8 atoms): 8 to 10 s each on 16 vCPUs (AMD EPYC, Intel Xeon).", "HSE06 band edges of a bulk crystal in our DFT code, 2 runs (3 to 8 atoms): 9 to 16 s each on 16 vCPUs (AMD EPYC, Intel Xeon).", "r²SCAN+rVV10 relaxation of a slab in our DFT code, 5 runs (64 to 145 atoms): 62 to 861 s each on 16 vCPUs (Intel Xeon).", "r²SCAN+rVV10 single point of a slab in our DFT code, 5 runs (64 to 145 atoms): 58 to 377 s each on 16 vCPUs (Intel Xeon)."]}